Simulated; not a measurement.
{"material": "amorphous Si₃₉Al₃₇La₂₄ oxynitride with 35% N", "family": "silicate, aluminate and oxynitride glasses", "design": {"Al": 37, "Mg": 0, "Sr": 0, "La": 24, "Y": 0, "Sc": 0, "Ta": 0, "Ti": 0, "nitrogen": 35}, "nominal_atomic_percent": {"Si": 15.97, "Al": 15.15, "La": 9.83, "O": 38.39, "N": 20.67}, "method": "One small cell of this glass, which a learned potential quenched from the melt. r²SCAN in the DFT code relaxed the atoms without spin, in a cell whose volume the potential had set, and HSE06 was run on the result. A gap lies between a cell's highest filled and lowest empty levels at Γ, so tail and defect states count. The formation energy is from the elements' crystals and O₂ and N₂ molecules, with no correction. The quench is many orders of magnitude faster than any real melt's, and the glass has no hydrogen or pores, so a deposited film may be denser or lighter. This composition may crystallise, unmix or lose nitrogen when it is really melted.", "check_against_measurements": "None of these values has been checked against measurements.", "atoms_in_the_cell": {"Al": 12, "La": 8, "N": 16, "O": 30, "Si": 12}, "shows_crystalline_order": false, "formation_energy_ev_per_atom": -2.529, "r2scan_gap_ev": 3.551, "hse06_gap_ev": 4.488, "relaxation": {"converged": true, "steps": 7, "energy_change_ev": -0.094, "largest_force_left_ev_per_angstrom": 0.016}, "structure_from_the_learned_potential": {"cubic_cell_side_angstrom": 10.096, "positions_angstrom": {"Al": [[8.145, 8.892, 2.756], [7.194, 1.949, 9.621], [4.673, 0.601, 4.956], [0.685, 9.952, 2.472], [8.842, 0.037, 0.024], [4.803, 4.863, 5.561], [1.777, 4.692, 6.081], [7.286, 5.018, 0.056], [4.001, 2.448, 2.314], [1.652, 1.812, 4.78], [9.189, 6.162, 4.939], [6.373, 7.456, 0.43]], "La": [[4.071, 3.487, 8.807], [0.052, 2.183, 7.924], [6.257, 7.405, 4.585], [3.634, 7.105, 8.388], [4.134, 9.205, 1.92], [0.291, 6.822, 1.398], [9.933, 3.205, 1.88], [2.52, 7.663, 4.896]], "N": [[7.814, 2.644, 5.211], [2.937, 0.779, 5.65], [9.137, 0.489, 6.287], [5.858, 1.005, 6.407], [1.968, 8.736, 7.234], [3.111, 4.884, 4.838], [7.631, 0.316, 3.661], [9.253, 8.019, 7.694], [9.386, 9.192, 1.487], [7.359, 0.059, 8.717], [0.157, 1.181, 3.787], [2.535, 1.237, 8.468], [6.932, 8.508, 6.836], [7.144, 6.541, 9.049], [5.068, 1.355, 3.266], [4.091, 4.226, 2.316]], "O": [[3.924, 5.504, 0.007], [4.573, 8.975, 4.393], [6.686, 8.283, 1.985], [2.633, 4.853, 7.613], [8.916, 1.84, 0.071], [0.71, 6.041, 5.588], [2.42, 2.675, 3.328], [8.705, 7.539, 3.856], [1.28, 7.499, 9.495], [1.385, 2.813, 0.072], [7.346, 2.936, 2.689], [1.06, 3.075, 5.919], [1.831, 0.392, 1.188], [8.791, 4.794, 3.855], [1.408, 5.059, 2.593], [1.67, 8.563, 2.987], [6.675, 1.004, 1.07], [0.094, 9.951, 8.933], [6.37, 3.522, 9.866], [6.167, 5.81, 1.266], [4.417, 9.464, 7.715], [4.847, 8.178, 0.01], [4.76, 6.528, 6.182], [5.488, 3.635, 6.674], [7.633, 2.594, 7.89], [3.797, 1.828, 0.661], [6.184, 4.823, 4.385], [7.955, 6.131, 6.242], [8.917, 4.996, 0.759], [4.088, 6.889, 2.472]], "Si": [[6.02, 9.826, 7.522], [2.721, 4.384, 3.295], [4.526, 5.62, 1.532], [6.715, 2.474, 6.54], [8.749, 1.102, 4.745], [2.291, 1.451, 0.032], [2.899, 0.108, 7.245], [7.789, 7.091, 7.579], [0.678, 8.484, 8.326], [6.678, 1.369, 2.668], [8.404, 9.489, 7.3], [7.473, 3.859, 4.071]]}}, "structure_relaxed_by_dft": {"cubic_cell_side_angstrom": 10.096, "positions_angstrom": {"Al": [[8.148, 8.882, 2.755], [7.191, 1.954, 9.642], [4.685, 0.601, 4.962], [0.682, 9.941, 2.472], [8.843, 0.017, 0.012], [4.8, 4.834, 5.558], [1.78, 4.684, 6.07], [7.265, 5.004, 0.06], [4.001, 2.447, 2.303], [1.656, 1.807, 4.79], [9.191, 6.166, 4.949], [6.374, 7.47, 0.42]], "La": [[4.046, 3.508, 8.811], [0.031, 2.172, 7.935], [6.258, 7.392, 4.59], [3.621, 7.118, 8.375], [4.149, 9.224, 1.909], [0.309, 6.829, 1.363], [9.937, 3.2, 1.878], [2.538, 7.62, 4.872]], "N": [[7.81, 2.639, 5.221], [2.957, 0.788, 5.649], [9.142, 0.49, 6.287], [5.884, 0.993, 6.424], [1.971, 8.746, 7.231], [3.106, 4.884, 4.821], [7.632, 0.31, 3.659], [9.249, 8.044, 7.735], [9.397, 9.152, 1.474], [7.362, 0.051, 8.721], [0.16, 1.176, 3.787], [2.543, 1.242, 8.464], [6.938, 8.505, 6.823], [7.159, 6.547, 9.067], [5.064, 1.364, 3.279], [4.075, 4.222, 2.279]], "O": [[3.886, 5.537, 0.005], [4.589, 8.972, 4.386], [6.689, 8.281, 1.982], [2.644, 4.886, 7.593], [8.906, 1.822, 0.088], [0.714, 6.042, 5.585], [2.414, 2.676, 3.315], [8.717, 7.55, 3.877], [1.282, 7.537, 9.496], [1.391, 2.813, 0.062], [7.371, 2.936, 2.691], [1.063, 3.067, 5.933], [1.818, 0.423, 1.214], [8.785, 4.798, 3.862], [1.393, 5.056, 2.599], [1.678, 8.552, 2.972], [6.645, 1.023, 1.082], [0.124, 9.988, 8.947], [6.338, 3.518, 9.871], [6.148, 5.828, 1.254], [4.418, 9.442, 7.701], [4.85, 8.202, 0.008], [4.735, 6.514, 6.156], [5.484, 3.614, 6.677], [7.637, 2.585, 7.916], [3.796, 1.812, 0.657], [6.175, 4.804, 4.382], [7.978, 6.127, 6.275], [8.914, 4.97, 0.733], [4.064, 6.885, 2.478]], "Si": [[6.024, 9.812, 7.536], [2.72, 4.379, 3.28], [4.518, 5.635, 1.522], [6.731, 2.471, 6.562], [8.748, 1.099, 4.744], [2.29, 1.45, 0.035], [2.906, 0.111, 7.239], [7.798, 7.102, 7.593], [0.685, 8.528, 8.327], [6.675, 1.373, 2.678], [8.395, 9.483, 7.277], [7.475, 3.857, 4.082]]}}, "run_times": ["a learned potential's quench at 7 K/ps in LAMMPS, 4 melts to a run, 4 runs (398 to 403 atoms): 4,410 to 5,894 s each on 4 vCPUs (AMD EPYC).", "a learned potential's quench of 6 small cells in LAMMPS (78 atoms): 483 s on 4 vCPUs (AMD EPYC).", "r²SCAN relaxation, 6 runs (76 to 83 atoms): 25 to 71 s each on 16 vCPUs (AMD EPYC).", "r²SCAN single point, 6 runs (76 to 83 atoms): 6 to 14 s each on 16 vCPUs (AMD EPYC).", "HSE06 single point, 6 runs (76 to 83 atoms): 13 to 30 s each on 16 vCPUs (AMD EPYC)."]}